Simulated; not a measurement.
{"reaction": "NiCl2 + SiH3N(CH3)2 → Ni(N(CH3)2)Cl + SiH3Cl", "what": "Exchange of ligands in the gas: Cl on Ni changes places with N(CH3)2 on the Si of SiH3N(CH3)2.", "about": "One reaction of two uncharged molecules in the gas. The first is a precursor for atomic layer or chemical vapour deposition, a fragment of one or the product of its earlier exchanges, and the other a co-reactant, etchant, by-product or radical that it may meet. Such reactions run where doses overlap, and are only analogues of those on a surface. The reaction was listed by rule, so the same pair may react faster in another way, and its molecules may never have been made. Each is taken as a monomer, though some, such as BH3 and many of Al's, dimerise. Formulas show which atoms are joined, and no multiple bonds.", "method": {"program": "PySCF 2.15.1, in Gaussian basis sets with density fitting. Elements beyond Kr have scalar-relativistic core potentials, and lighter ones no relativity.", "search": "The learned potential OrbMol-v2 searched each molecule's shapes, conformers and spins. It sought the path from random guesses with the bonds half made, and by drawing the free molecules together, and followed each saddle down on both sides. Isomers of one complex are taken to interconvert freely.", "structures": "The lowest few forms of each molecule and the lowest path's saddles were relaxed in ωB97X-D3(BJ), in def2-TZVP with def2-SVP on C and H. So were that path's intermediates, and the reactants' complex and the deepest one where the potential binds them by over 34 kJ/mol, in one whole spin. That functional also gave the harmonic vibrations (by finite differences), the dipoles, the Mayer bond orders and the Hirshfeld charges, whose free atoms are spherical, spin-restricted Hartree–Fock ones.", "energies": "Single points on those structures in def2-TZVPD, with no counterpoise correction. ωB97M-V is the main method, and each molecule has the spin that is lowest in it. Open shells are unrestricted, and so is a singlet saddle, pair's complex or molecule with a partly filled d shell, where ωB97X-D3(BJ) finds that lower. Those states were tested for stability only in that functional, from which the others start. The d⁰ molecules of Cr, Ru and Os were tested too, unless a doubt says otherwise, but are taken as open shells only where all four functionals prefer that by 8 kJ/mol or more, since exact exchange favours it. Other singlet molecules are restricted and untested. r²SCAN has no exact exchange, and usually puts barriers too low. Spin–orbit coupling is left out, but for the levels of free O, OH and halogen atoms, which are from separate first-order PBE0 runs in our DFT code.", "CCSD(T)": "On restricted Hartree–Fock orbitals with a frozen core, in def2-TZVPP, plus MP2's change on going to def2-QZVPP. It isn't extrapolated to a complete basis. Transition metals' outer s and p shells, and the d shells of Ga to Br and In to I, are correlated in these valence bases with no counterpoise correction, which overbinds their saddles and complexes (by up to 26 kJ/mol, or 39%, in a few tests in MP2).", "thermal_terms": "Ideal gases at 1 bar, of rigid rotors with unscaled harmonic vibrations, each in one conformer. The entropy of modes under about 100 cm⁻¹ is damped by Grimme's formula. All the methods share these terms.", "rates": "Transition-state theory from the free reactants over each saddle, with Eckart's tunnelling. That is in series with their meeting, as hard spheres 5 Å across, and with the products' parting, by detailed balance with such a meeting (or for a single product, with its falling apart at kT/h). They're forward rates, in the limit of high pressure, with any complex in a steady state. An error of 10 kJ/mol changes one eightfold at 300 °C. The shared entropies' error can be tenfold too, and isn't in the spread."}, "known_errors": ["Against measurements on small molecules, ωB97M-V missed three of our five marks. Its reaction enthalpies are off by 7 kJ/mol on average (8%) in 27 cases with no transition metal, which passed, and by 20 (24%) in 14 with one, which missed. Its 16 rates of abstraction are off threefold on average, which passed. Its 12 other rates are off twentyfold, and their changes between like cases by 106%, which missed. The worst are its only two of transition metals: Ti(NMe2)4 with NH3 is ten million times too slow, for no known reason, and Fe(CO)4 with H2, which changes spin, 20,000 times too fast. Its 20 activation energies are off by 7 kJ/mol (42%), which missed. In that order CCSD(T), which lacks that Ti case, is off by 6%, 16%, elevenfold, eightfold and 21%. Four more cases have no calculated rate. Nearly all the rates are of silanes and germanes, and none is of Mo, W, Ru, Rh or Ir, nor of an exchange between centres, a silylation, an addition to an oxo or a transfer of O.", "In 47 random cases with a rate, most of them small, a separate search from other random starts gave one over ten times higher in 1 (2%), by 300,000 times, and over ten times lower in 2.", "DFT refines only the potential's lowest saddle for a stage, unless that fails. "], "molecules": {"NiCl2": {"spin": "triplet", "reacting_bonds": ["Ni–Cl 2.07 Å, order 1.15"], "charges_e": ["Ni +0.41"], "dipole_D": 0.01, "symmetry_number": 2}, "SiH3N(CH3)2": {"spin": "singlet", "reacting_bonds": ["Si–N 1.72 Å, order 1.11"], "charges_e": ["Si +0.34"], "dipole_D": 1.06, "symmetry_number": 1}, "Ni(N(CH3)2)Cl": {"spin": "triplet", "other_spins_over_it_kJ_mol": {"singlet, as one determinant that mixes spins (⟨S²⟩ is 1.01 in ωB97M-V), so the pure spin's gap can be twice this": {"ωB97M-V": 38.3, "PW6B95-D3(BJ)": 32.3, "PBE0-D3(BJ)": 34.3, "r²SCAN-D4": 35.0}}, "reacting_bonds": ["Ni–N 1.77 Å, order 1.07"], "charges_e": ["Ni +0.34"], "dipole_D": 5.41, "symmetry_number": 2}, "SiH3Cl": {"spin": "singlet", "reacting_bonds": ["Si–Cl 2.05 Å, order 1.13"], "charges_e": ["Si +0.34"], "dipole_D": 1.34, "symmetry_number": 3}}, "reaction_enthalpy_at_298_K_kJ_mol": {"ωB97M-V": 20.4, "PW6B95-D3(BJ)": 12.7, "PBE0-D3(BJ)": 9.9, "r²SCAN-D4": 6.3, "CCSD(T)": 15.2, "range": "14.1 kJ/mol, 109% of their mean size", "signs": "agree"}, "of_which_zero_point_kJ_mol": -2.6, "reaction_entropy_at_298_K_J_mol_K": 5.5, "ωB97M-V_reaction_free_energy_at_1_bar_kJ_mol": {"100 °C": 18.4, "200 °C": 17.8, "300 °C": 17.2, "400 °C": 16.7}, "paths": [{"whole_spin": "triplet", "tries": 128, "path": "The lowest found. A lower one may exist.", "stages": [{"saddle_between": "the reactants' complex and the products' complex, by descents on the potential, whose saddle is like this one", "imaginary_mode_cm-1": "153i", "enthalpy_over_the_free_reactants_at_298_K_kJ_mol": {"ωB97M-V": 7.5, "PW6B95-D3(BJ)": 0.3, "PBE0-D3(BJ)": -2.4, "r²SCAN-D4": -6.8, "range": "14.3 kJ/mol, of values near zero", "signs": "differ"}, "of_which_zero_point_kJ_mol": 4.3, "entropy_at_298_K_J_mol_K": -167.4, "parting": ["Ni–Cl 2.39 Å, order 0.41", "Si–N 2.41 Å, order 0.28"], "forming": ["Ni–N 1.84 Å, order 0.83", "Si–Cl 2.15 Å, order 0.86"], "charge_on_the_first_reactants_atoms_e": -0.04, "spin_on_them": 1.74, "structure_Å": "Ni 0.00 0.00 0.00; Cl -0.17 1.82 -1.06; Cl 0.40 -2.04 -1.17; C -1.62 -1.81 1.51; H -2.47 -1.18 1.84; H -1.86 -2.21 0.52; H -1.53 -2.66 2.22; N -0.39 -1.03 1.47; C -0.01 -0.56 2.79; H 0.21 -1.41 3.46; H 0.89 0.07 2.73; H -0.82 0.04 3.26; Si 1.32 -2.54 0.71; H 2.29 -3.50 0.11; H 0.54 -3.36 1.66; H 2.18 -1.45 1.23"}], "lowest_complexes_found": [{"what": "the reactants' complex", "enthalpy_over_the_free_reactants_at_298_K_kJ_mol": {"ωB97M-V": -121.2, "PW6B95-D3(BJ)": -112.7, "PBE0-D3(BJ)": -118.1, "r²SCAN-D4": -117.9, "range": "8.5 kJ/mol, 7% of their mean size", "signs": "agree"}, "entropy_at_298_K_J_mol_K": -161.2, "parting": ["Ni–Cl 2.14 Å, order 0.96", "Si–N 1.79 Å, order 0.88"], "forming": ["Ni–N 2.04 Å, order 0.47", "Si–Cl 3.23 Å, order 0.08"], "charge_on_the_first_reactants_atoms_e": -0.23, "spin_on_them": 1.9}]}], "rates": {"°C": [100, 200, 300, 400], "log10_rate_constant_cm3_per_molecule_and_s": {"ωB97M-V": [-16.2, -15.8, -15.5, -15.3], "PW6B95-D3(BJ)": [-15.2, -15.0, -14.8, -14.7], "PBE0-D3(BJ)": [-14.8, -14.7, -14.6, -14.5], "r²SCAN-D4": [-14.2, -14.2, -14.2, -14.1], "range": [2.0, 1.6, 1.3, 1.2]}, "ωB97M-V_log10_chance_per_collision": [-6.7, -6.4, -6.1, -5.9], "ωB97M-V_limited_at_300_°C_by": "a saddle", "ωB97M-V_tunnelling_factor_at_the_highest_saddle": [1.0, 1.0, 1.0, 1.0]}, "doubts": ["Some of these results are doubtful; see the notes after them."], "notes_on_the_results": {"doubts": ["CCSD(T) is unsure for Ni(N(CH3)2)Cl, whose T1 diagnostic is 0.050.", "At 100 °C and 1 bar a complex's free energy in ωB97M-V is 61 kJ/mol under both the free reactants' and the products'. So once collisions have cooled it the pair can be held there, and the products may come far more slowly than this rate, which counts only free reactants."]}, "run_times": ["search over shapes, conformers and spins, with the learned potential OrbMol-v2, 4 runs (3 to 13 atoms): 12 to 35 s each on 4 vCPUs (AMD EPYC, Intel Xeon).", "ωB97X-D3(BJ) relaxations and vibrations, and single points in four functionals, in PySCF (3 atoms): 596 s on 16 vCPUs (AMD EPYC).", "ωB97X-D3(BJ) relaxations and vibrations, and single points in four functionals, in PySCF, 2 runs (5 to 13 atoms): 37 to 245 s each on 4 vCPUs (AMD EPYC).", "ωB97X-D3(BJ) relaxations and vibrations, and single points in four functionals, in PySCF (11 atoms): 1,556 s on 8 vCPUs (AMD EPYC).", "search for a reaction's path, with the learned potential OrbMol-v2, 2 runs (16 atoms): 278 to 396 s each on 16 vCPUs (AMD EPYC, Intel Xeon).", "ωB97X-D3(BJ) saddle search and vibrations, and single points in four functionals, in PySCF (16 atoms): 2,650 s on 8 vCPUs (AMD EPYC).", "ωB97X-D3(BJ) relaxation of a complex, its vibrations, and single points in four functionals, in PySCF (16 atoms): 3,426 s on 8 vCPUs (Intel Xeon).", "CCSD(T) in a triple-zeta basis, and MP2 in that and a quadruple-zeta one, in PySCF, 2 runs (3 to 13 atoms): 349 to 410 s each on 8 vCPUs (AMD EPYC).", "CCSD(T) in a triple-zeta basis, and MP2 in that and a quadruple-zeta one, in PySCF (11 atoms): 6,488 s on 16 vCPUs (AMD EPYC).", "CCSD(T) in a triple-zeta basis, and MP2 in that and a quadruple-zeta one, in PySCF (5 atoms): 24 s on 4 vCPUs (AMD EPYC)."]}